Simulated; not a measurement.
{"series": "Adsorption of MeOH on hydroxylated (0001) faces of semiconductors", "what_changes": "the compound", "about": "These values are gathered from the members' own records, and the series may have further members that aren't given here. A pair of members is compared in the methods that have both. The methods disagree on it if two put it in opposite orders, each by more than any stated margin, and it's otherwise too close to tell if one is within that margin. Signs are counted likewise. A percentage is null where the mean size is within the margin. Agreement between methods doesn't show that they're right.", "quantities": [{"quantity": "adsorption energy, in eV", "methods_and_checks": ["Plane-wave PAW DFT, with one adsorbate in a periodic slab's cell. A learned potential proposed the poses, r²SCAN+rVV10 relaxed the best, and the other functionals took its lowest structure, which they relaxed again on metals and left as it was elsewhere, so another form may be lower in them. Each value is for the lowest structure found in which the adsorbate stays whole, counted from the clean slab and the free adsorbate, and is negative for binding. A member that reacted in every start, or in effect in its lowest structure, is missing. Reactions weren't searched for and no barrier was calculated, so a member with no remark on a lower product may be only metastable too. Members can also differ in their cell, as each one's coverage shows, and unlike surfaces in their slab's thickness and in how fully they're ended."], "members": [{"member": "4H-SiC(0001), with one OH on each top Si atom", "note": "1.0 per nm²; hydrogen-bonded; its class is unchecked against measurements", "r²SCAN+rVV10": -0.52, "rev-vdW-DF2": -0.48, "RPBE-D3": -0.38, "HSE06-D3": -0.48, "ωB97M-V": -0.47}, {"member": "AlN(0001), with OH on three in four of the top Al atoms and H₂O on the rest", "note": "1.0 per nm²; hydrogen-bonded; counted from a metastable form of the clean slab; its class is unchecked against measurements", "r²SCAN+rVV10": -0.8, "rev-vdW-DF2": -0.76, "RPBE-D3": -0.65, "HSE06-D3": -0.77, "ωB97M-V": -0.68}, {"member": "GaN(0001), with OH on three in four of the top Ga atoms and H₂O on the rest", "note": "1.0 per nm²; hydrogen-bonded; counted from a metastable form of the clean slab; its class is unchecked against measurements", "r²SCAN+rVV10": -0.8, "rev-vdW-DF2": -0.77, "RPBE-D3": -0.61, "HSE06-D3": -0.79, "ωB97M-V": -0.7}, {"member": "hydroxylated wurtzite ZnO(0001), with 5.6 bridging OH per nm²", "note": "0.9 per nm²; O bonded to the surface's Zn at 2.04 Å, hydrogen-bonded, with 5 Zn–O bonds of the slab opened; its class is unchecked against measurements", "r²SCAN+rVV10": -1.31, "rev-vdW-DF2": -1.19, "RPBE-D3": -1.24, "HSE06-D3": -1.33, "ωB97M-V": -1.2}], "agreement": {"margin": 0.05, "all methods": {"on_each_member's_sign": {"agree": 4, "disagree": 0}, "on_each_pair's_order": {"agree": 5, "disagree": 0, "too_close_to_tell": 1}}, "rev-vdW-DF2 against r²SCAN+rVV10": {"on_each_member's_sign": {"agree": 4, "disagree": 0}, "on_each_pair's_order": {"agree": 5, "disagree": 0, "too_close_to_tell": 1}, "mean_difference": 0.0575, "mean_absolute_difference_as_percent_of_the_mean_size": 6.7, "mean_absolute_difference_in_changes_between_members_as_percent_of_their_mean_size": 11.4}, "RPBE-D3 against r²SCAN+rVV10": {"on_each_member's_sign": {"agree": 4, "disagree": 0}, "on_each_pair's_order": {"agree": 5, "disagree": 0, "too_close_to_tell": 1}, "mean_difference": 0.138, "mean_absolute_difference_as_percent_of_the_mean_size": 16.0, "mean_absolute_difference_in_changes_between_members_as_percent_of_their_mean_size": 15.6}, "HSE06-D3 against r²SCAN+rVV10": {"on_each_member's_sign": {"agree": 4, "disagree": 0}, "on_each_pair's_order": {"agree": 5, "disagree": 0, "too_close_to_tell": 1}, "mean_difference": 0.015, "mean_absolute_difference_as_percent_of_the_mean_size": 2.9, "mean_absolute_difference_in_changes_between_members_as_percent_of_their_mean_size": 8.4}, "ωB97M-V against r²SCAN+rVV10": {"on_each_member's_sign": {"agree": 4, "disagree": 0}, "on_each_pair's_order": {"agree": 5, "disagree": 0, "too_close_to_tell": 1}, "mean_difference": 0.095, "mean_absolute_difference_as_percent_of_the_mean_size": 11.1, "mean_absolute_difference_in_changes_between_members_as_percent_of_their_mean_size": 9.3}}}]}